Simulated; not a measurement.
{"material": "Pna2₁ MgSiN₂(010) on P6₃mc CdSe(11-20)", "family": "junctions of semiconductors and insulators", "design": {"substrate": "CdSe", "film": "MgSiN2", "fit": 1}, "method": "One abrupt interface between two stoichiometric slabs in vacuum, at 0 K, with the film strained to the substrate. Indices are on the axes of each space group's standard setting. Each crystal was relaxed beforehand in r²SCAN+rVV10 in VASP. The learned potential PET-MAD ranked its faces and endings, and with D3 chose the arrangement, and but for magnetic metals and some other magnets set the film's thinning and inner displacements and each slab's far face, which DFT holds as they are. r²SCAN+rVV10 in our DFT code (PAW, 480 eV, dipole correction) relaxed up to 6 Å on each side of the interface, and the same atoms of each slab alone, for up to three pairs of endings. The values are those of the pair with the highest work of separation less the cost of its two cuts, which is the potential's less what the bare slabs gain in DFT. Band edges are those of the unstrained bulk crystals in HSE06, plus any spin–orbit shift from r²SCAN in VASP, lined up by the atoms' potentials in each slab's middle, and followed to the interface along any field there.", "check_against_measurements": {"summary": "The valence offsets were compared with published measurements on 103 pairs, whatever face was measured, and the conduction offsets on 40, many of them derived from measured gaps. They were 0.91 and 0.93 eV off (root mean square). Half of the valence offsets were within 0.38 eV, but 19 missed by over 1 eV, and the worst by 3.9 eV. Sorted afterwards, those with a face that is said to be made neutral by a partly filled plane, or with a warning of a field, did no better than predicting no change, and those with a gap of over 6 eV were about 1.2 eV off. The work and the dipole are unchecked. About a fifth of the library was added after this comparison: most of its magnets, ordered alloys and semimetals, every crystal of over 24 atoms, and those with Pr, Nd or a noble gas.", "properties": {"valence offset": {"bar": "missed, with a mean error in a change of 0.92 eV, against a bar of 0.35 and 1.76 for predicting no change", "least_change_taken_as_resolved": "0.95 eV"}, "conduction offset": {"bar": "missed, with a mean error in a change of 0.70 eV, against a bar of 0.35 and 1.42 for predicting no change", "least_change_taken_as_resolved": "0.95 eV"}}}, "warnings": ["Nothing tests how far the two crystals would react in time, or whether this interface could be grown. Other faces, endings or oxygen contents can give very different values."], "substrate": {"formula": "CdSe", "space_group": "P6_3mc", "lattice_lengths_A": [4.328, 4.328, 7.049], "face": "(11-20)", "cells_in_the_ending": 1, "outer_planes_before_relaxing": "Cd₂Se₂, Cd₂Se₂ at 2.2 Å", "on_the_relaxed_bare_face": "each element's outermost atom lies at a depth of 0.0 Å for Se and 0.7 Å for Cd", "hse06_gap_eV": 1.46, "r2scan_rvv10_gap_without_spin_orbit_coupling_eV": 1.08, "spin_orbit_coupling_included": true, "bare_ionisation_energy_eV": 6.15, "bare_electron_affinity_eV": 4.69}, "film": {"formula": "MgSiN2", "space_group": "Pna2_1", "lattice_lengths_A": [5.261, 6.445, 4.974], "face": "(010)", "cells_in_the_ending": 1, "outer_planes_before_relaxing": "MgSiN, N at 0.4 Å, MgSiN at 1.7 Å, N at 2.0 Å", "on_the_relaxed_bare_face": "each element's outermost atom lies at a depth of 0.0 Å for N, 0.2 Å for Mg and 0.5 Å for Si", "note": "The lattice lengths are the unstrained crystal's, and the bare levels the strained film's.", "hse06_gap_eV": 5.59, "r2scan_rvv10_gap_without_spin_orbit_coupling_eV": 4.77, "spin_orbit_coupling_included": false, "bare_ionisation_energy_eV": 6.6, "bare_electron_affinity_eV": 1.01}, "fit": "2 cells of MgSiN₂(010) on 1 of CdSe(11-20), with [10-1] along [0001], in 52.8 Å² and 140 atoms; the film is strained by +4.8% and −3.6% in the plane and +0.1% along its normal", "values": {"valence_offset_eV": -1.42, "conduction_offset_eV": 2.72, "work_of_separation_J_per_m2": 0.79, "shortest_distance_across_A": 2.31, "interface_dipole_eV": -0.96, "alignment": "straddling (type I), with the lower conduction edge in CdSe and the higher valence edge in CdSe"}, "standard_errors": {}, "definitions": {"valence_offset_eV": "The film's valence edge less the substrate's.", "conduction_offset_eV": "The film's conduction edge less the substrate's.", "work_of_separation_J_per_m2": "The energy to part the interface into two relaxed slabs, with the film still strained.", "shortest_distance_across_A": "The shortest distance between an atom of the substrate and one of the film.", "interface_dipole_eV": "How far joining raises the film's levels against the substrate's, from where a common vacuum level puts them."}, "search": ["the learned potential PET-MAD, with D3's dispersion, relaxed 32 placings of 2 pairs of endings, and has a work of separation of 0.80 J/m² for this one", "CdSe ends, before relaxing and in one cell of its face, in Cd₂Se₂, Cd₂Se₂ at 2.2 Å", "MgSiN₂ ends, before relaxing and in one cell of its face, in MgSiN, N at 0.4 Å, MgSiN at 1.7 Å, N at 2.0 Å"], "other_endings": ["in the same DFT with MgSiN₂ ending in another arrangement of the same planes, which ranks 0.08 J/m² behind: valence offset −1.50 eV, conduction offset +2.63 eV, dipole −1.07 eV and work of separation 0.79 J/m², with a bare ionisation energy of 6.58 eV for MgSiN₂ and N–Cd nearest across (its joined cell's furthest atom, of Si, moved 0.43 Å)"], "bonding": "shortest distance across 2.31 Å (N–Cd, the film's atom first); contacts within 1.17 times their covalent radii and 0.7 Å of both atoms' shortest: N–Cd 3.8 per nm² at 2.31–2.44 Å, Mg–Se 3.8 per nm² at 2.59–2.81 Å, Si–Cd 1.9 per nm² at 2.93 Å", "structure": {"cell_A": [[7.049, 0.0, 0.0], [0.0, 7.497, 0.0], [0.0, 0.0, 56.0]], "symbols": "Cd Cd Se Se Cd Cd Se Se Cd Cd Se Se Cd Cd Se Se Cd Cd Se Se Cd Cd Se Se Cd Cd Se Se Cd Cd Se Se Cd Cd Se Se Cd Cd Se Se Cd Cd Se Se N Si Mg N N Mg Si N N Si Mg N N Mg Si N N Si Mg N N Mg Si N N Si Mg N N Mg Si N N Si Mg N N Mg Si N N Si Mg N N Mg Si N N Si Mg N N Mg Si N N Si Mg N N Mg Si N N Si Mg N N Mg Si N N Si Mg N N Mg Si N N Si Mg N N Mg Si N N Si Mg N N Mg Si N", "substrate_atoms": 44, "positions_from_the_learned_potential_A": [[6.67, 4.56, 7.68], [3.14, 2.93, 7.68], [4.26, 5.13, 6.98], [0.74, 2.36, 6.98], [7.03, 1.24, 9.22], [3.5, 6.25, 9.22], [4.35, 1.27, 9.32], [0.82, 6.22, 9.32], [7.02, 4.98, 11.5], [3.49, 2.51, 11.5], [4.36, 5.01, 11.43], [0.84, 2.48, 11.43], [7.05, 1.25, 13.62], [3.52, 6.25, 13.62], [4.39, 1.25, 13.62], [0.87, 6.25, 13.62], [7.05, 5.0, 15.78], [3.52, 2.5, 15.78], [4.39, 5.0, 15.78], [0.87, 2.5, 15.78], [7.05, 1.25, 17.95], [3.52, 6.25, 17.95], [4.39, 1.25, 17.95], [0.87, 6.25, 17.95], [7.05, 5.0, 20.11], [3.52, 2.5, 20.11], [4.39, 5.0, 20.11], [0.87, 2.5, 20.11], [7.05, 1.25, 22.27], [3.52, 6.25, 22.27], [4.39, 1.25, 22.27], [0.87, 6.25, 22.27], [0.02, 5.01, 24.45], [3.53, 2.52, 24.42], [4.41, 5.01, 24.42], [0.88, 2.5, 24.42], [0.02, 1.14, 26.5], [3.55, 6.24, 26.58], [4.43, 1.26, 26.57], [0.88, 6.18, 26.65], [6.85, 4.77, 28.62], [3.44, 2.4, 28.69], [4.27, 5.16, 28.82], [0.81, 2.35, 28.71], [5.38, 2.97, 49.02], [5.97, 4.4, 48.5], [6.73, 1.46, 48.83], [5.13, 5.85, 48.56], [3.72, 0.62, 47.38], [4.37, 2.56, 47.28], [4.99, 6.92, 47.2], [2.92, 4.09, 47.04], [4.69, 5.95, 45.78], [6.72, 1.32, 45.61], [6.19, 4.44, 45.55], [5.43, 2.51, 45.42], [3.35, 4.04, 44.2], [5.0, 6.95, 44.0], [4.45, 2.67, 44.0], [3.64, 1.14, 43.8], [5.4, 3.01, 42.57], [6.21, 4.55, 42.38], [6.76, 1.33, 42.38], [5.11, 5.92, 42.18], [3.68, 0.64, 40.96], [4.43, 2.58, 40.78], [4.96, 6.94, 40.77], [2.92, 4.08, 40.58], [4.68, 5.95, 39.35], [6.72, 1.32, 39.16], [6.2, 4.46, 39.15], [5.44, 2.51, 38.96], [3.35, 4.04, 37.75], [5.0, 6.95, 37.55], [4.45, 2.67, 37.55], [3.64, 1.14, 37.35], [5.4, 3.01, 36.12], [6.2, 4.55, 35.92], [6.75, 1.34, 35.94], [5.1, 5.92, 35.72], [3.66, 0.64, 34.49], [4.4, 2.59, 34.4], [4.95, 6.94, 34.3], [2.9, 4.1, 34.2], [4.67, 5.98, 32.86], [6.75, 1.28, 32.74], [6.13, 4.45, 32.66], [5.49, 2.5, 32.59], [3.3, 3.9, 31.5], [4.94, 6.96, 30.84], [4.24, 2.55, 31.48], [3.72, 1.16, 30.76], [1.86, 6.72, 49.02], [2.45, 0.65, 48.5], [3.21, 5.21, 48.83], [1.61, 2.1, 48.56], [0.19, 4.37, 47.38], [0.85, 6.3, 47.28], [1.47, 3.17, 47.2], [6.45, 0.34, 47.04], [1.16, 2.2, 45.78], [3.19, 5.07, 45.61], [2.67, 0.69, 45.55], [1.91, 6.26, 45.42], [6.87, 0.3, 44.2], [1.47, 3.21, 44.0], [0.92, 6.42, 44.0], [0.12, 4.88, 43.8], [1.88, 6.76, 42.57], [2.69, 0.8, 42.38], [3.24, 5.08, 42.38], [1.59, 2.17, 42.18], [0.16, 4.39, 40.96], [0.91, 6.33, 40.78], [1.43, 3.19, 40.77], [6.44, 0.33, 40.58], [1.15, 2.2, 39.35], [3.2, 5.07, 39.16], [2.67, 0.71, 39.15], [1.92, 6.26, 38.96], [6.87, 0.29, 37.75], [1.47, 3.21, 37.55], [0.92, 6.42, 37.55], [0.12, 4.88, 37.35], [1.88, 6.76, 36.12], [2.68, 0.8, 35.92], [3.23, 5.1, 35.96], [1.57, 2.17, 35.73], [0.13, 4.38, 34.5], [0.9, 6.32, 34.39], [1.42, 3.19, 34.32], [6.45, 0.32, 34.16], [1.16, 2.19, 32.9], [3.21, 5.05, 32.77], [2.66, 0.69, 32.6], [1.95, 6.27, 32.56], [6.84, 0.21, 31.38], [1.39, 3.24, 31.05], [0.69, 6.32, 31.46], [0.13, 4.88, 30.91]], "relaxed_positions_A": [[6.67, 4.56, 7.68], [3.14, 2.93, 7.68], [4.26, 5.13, 6.98], [0.74, 2.36, 6.98], [7.03, 1.24, 9.22], [3.5, 6.25, 9.22], [4.35, 1.27, 9.32], [0.82, 6.22, 9.32], [7.02, 4.98, 11.5], [3.49, 2.51, 11.5], [4.36, 5.01, 11.43], [0.84, 2.48, 11.43], [7.05, 1.25, 13.62], [3.52, 6.25, 13.62], [4.39, 1.25, 13.62], [0.87, 6.25, 13.62], [7.05, 5.0, 15.78], [3.52, 2.5, 15.78], [4.39, 5.0, 15.78], [0.87, 2.5, 15.78], [7.05, 1.25, 17.95], [3.52, 6.25, 17.95], [4.39, 1.25, 17.95], [0.87, 6.25, 17.95], [7.05, 5.0, 20.11], [3.52, 2.5, 20.11], [4.39, 5.0, 20.11], [0.87, 2.5, 20.11], [7.05, 1.25, 22.27], [3.52, 6.25, 22.27], [4.39, 1.25, 22.27], [0.87, 6.25, 22.27], [0.01, 5.01, 24.45], [3.52, 2.53, 24.41], [4.41, 5.01, 24.42], [0.88, 2.5, 24.42], [0.02, 1.14, 26.49], [3.54, 6.24, 26.58], [4.42, 1.25, 26.55], [0.87, 6.17, 26.66], [6.83, 4.76, 28.63], [3.42, 2.37, 28.67], [4.25, 5.14, 28.82], [0.79, 2.33, 28.71], [5.38, 2.97, 49.04], [5.98, 4.4, 48.52], [6.73, 1.47, 48.85], [5.13, 5.86, 48.58], [3.72, 0.63, 47.4], [4.38, 2.56, 47.3], [4.99, 6.93, 47.22], [2.93, 4.1, 47.06], [4.69, 5.95, 45.8], [6.72, 1.33, 45.63], [6.19, 4.45, 45.57], [5.43, 2.51, 45.44], [3.35, 4.05, 44.22], [5.0, 6.96, 44.02], [4.45, 2.68, 44.02], [3.64, 1.14, 43.82], [5.4, 3.01, 42.59], [6.21, 4.55, 42.39], [6.76, 1.34, 42.39], [5.11, 5.92, 42.2], [3.68, 0.64, 40.98], [4.43, 2.59, 40.8], [4.96, 6.94, 40.78], [2.92, 4.08, 40.59], [4.68, 5.95, 39.37], [6.72, 1.32, 39.18], [6.2, 4.46, 39.17], [5.44, 2.52, 38.98], [3.35, 4.05, 37.76], [5.0, 6.96, 37.57], [4.45, 2.68, 37.57], [3.64, 1.14, 37.37], [5.4, 3.01, 36.14], [6.21, 4.56, 35.93], [6.76, 1.34, 35.95], [5.1, 5.93, 35.73], [3.66, 0.65, 34.5], [4.41, 2.59, 34.4], [4.95, 6.95, 34.31], [2.9, 4.11, 34.2], [4.67, 5.98, 32.87], [6.75, 1.28, 32.74], [6.13, 4.46, 32.66], [5.49, 2.5, 32.59], [3.3, 3.91, 31.5], [4.94, 6.97, 30.85], [4.25, 2.56, 31.47], [3.71, 1.17, 30.77], [1.86, 6.72, 49.04], [2.45, 0.65, 48.52], [3.21, 5.22, 48.85], [1.61, 2.11, 48.58], [0.19, 4.38, 47.4], [0.85, 6.31, 47.3], [1.47, 3.18, 47.22], [6.45, 0.35, 47.06], [1.16, 2.21, 45.8], [3.19, 5.07, 45.63], [2.67, 0.7, 45.57], [1.91, 6.26, 45.44], [6.87, 0.3, 44.22], [1.48, 3.21, 44.02], [0.93, 6.43, 44.02], [0.12, 4.89, 43.82], [1.88, 6.76, 42.59], [2.69, 0.8, 42.39], [3.24, 5.09, 42.39], [1.59, 2.17, 42.2], [0.16, 4.39, 40.98], [0.91, 6.34, 40.8], [1.43, 3.2, 40.78], [6.44, 0.33, 40.59], [1.15, 2.2, 39.37], [3.2, 5.07, 39.18], [2.67, 0.71, 39.17], [1.92, 6.27, 38.98], [6.88, 0.3, 37.76], [1.48, 3.21, 37.57], [0.93, 6.43, 37.57], [0.12, 4.89, 37.37], [1.88, 6.76, 36.14], [2.68, 0.81, 35.93], [3.23, 5.11, 35.97], [1.57, 2.17, 35.74], [0.13, 4.39, 34.5], [0.9, 6.33, 34.39], [1.42, 3.2, 34.33], [6.45, 0.33, 34.17], [1.17, 2.19, 32.9], [3.21, 5.06, 32.77], [2.66, 0.69, 32.61], [1.96, 6.28, 32.56], [6.83, 0.21, 31.39], [1.4, 3.25, 31.05], [0.7, 6.32, 31.45], [0.13, 4.88, 30.91]], "largest_force_eV_per_A": 0.025}, "run_times": ["structure search with the learned potential PET-MAD and D3 (140 atoms): 684 s on 16 vCPUs (AMD EPYC).", "r²SCAN+rVV10 potentials and edges of a bulk crystal in our DFT code, 2 runs (4 to 16 atoms): 6 s each on 16 vCPUs (AMD EPYC).", "HSE06 band edges of a bulk crystal in our DFT code, 2 runs (4 to 16 atoms): 16 to 26 s each on 16 vCPUs (AMD EPYC, Intel Xeon).", "r²SCAN+rVV10 relaxation of a slab in our DFT code, 5 runs (44 to 140 atoms): 32 to 151 s each on 16 vCPUs (AMD EPYC, Intel Xeon).", "r²SCAN+rVV10 single point of a slab in our DFT code, 5 runs (44 to 140 atoms): 37 to 789 s each on 16 vCPUs (AMD EPYC, Intel Xeon)."]}